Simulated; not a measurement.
{"film": "amorphous In–Ga–Zn oxide (In:Ga:Zn = 4:1:1)", "defect": "an oxygen vacancy", "series": "Oxygen vacancies in amorphous In–Ga–Zn oxide (In:Ga:Zn = 4:1:1), from site to site", "method": "Plane-wave PAW DFT in our DFT code, at the one k-point (¼, ¼, ¼) and at the film's own fixed lattice. r²SCAN found the structures, with the middle of a smooth cutoff at 330 eV in the searches and then at 540 eV. HSE06, DD-PBE0 and HISS are single points at those structures, at 510 eV. DD-PBE0 has 1/ε∞ = 0.257 of exact exchange, by the film's calculated ε∞, and HISS is a double range-separated hybrid. An even number of electrons was relaxed without spin, and then tested for a lower magnetic state in r²SCAN, but in the hybrids only at saddles with a narrow gap. \"HSE06, relaxed\" is no single point, but has each structure converged again in HSE06. At each charge DFT relaxed starting structures about the site, and for a full shell that stayed there a learned potential proposed more. The lowest form at the site was taken, which needn't be the lowest in the cell. Where hops were searched, it then settled, step by step, into any lower minimum that it reaches with its electrons kept, either over less than 0.2 eV or, if that minimum is no hop away, by a way no higher than its lowest hop. Values are for the settled form unless they say otherwise. A vacancy lies at that O site of the perfect film which is left over when all O are matched to those by the least movement, so it can move while trapped electrons stay on some of the same metals. An ionised one often settles at another site, and its main level then includes that move. Annealing, which wasn't done, would let an ionised one find lower sites and the glass close up further about it, and so raise its levels. A hop moves an O or H by over 1.5 Å to another site, or changes what an H is bonded to. It keeps any trapped electrons at every minimum and saddle on its way, and in r²SCAN has a barrier back of at least 0.15 eV. Its barrier is r²SCAN's highest saddle over the start, with no zero-point energy or correction for images. Where it has several, those within 0.1 eV of that one were tested too, and some lower ones, as where its prefactor is large. Its rate adds the waiting time over any of them that lengthens the wait by a quarter or more in some method. An untested one may still be the slowest. A rate is along that one way, and counts no time in any minimum but the start. A hop's end may fall further. A single hop may be undone, so these aren't the activation energies of diffusion. Climbing-image nudged elastic bands (NEBs) ran towards the likeliest neighbouring minima. A saddle was sought at each hump, and any that converged was relaxed down both sides, until saddles, or NEBs with no hump, joined the two ends, or a few rounds had run. The lowest hops found are given, with each sort of end in turn. Rates are from harmonic transition-state theory with quantum modes and no thermal expansion, times Skodje and Truhlar's tunnelling factor for a parabolic barrier. A prefactor is one saddle's rate divided by exp(−barrier/kT), so it includes the zero-point energy, which the barrier leaves out. Every method's rate has r²SCAN's prefactor, in which any other mode within 15 cm⁻¹ of zero counts as 15. The modes are the whole cell's, at the lower cutoff. Structures and charges are r²SCAN's. In, Ga and Zn count as bonded to O within 2.65, 2.35 and 2.5 Å, and to H within 2.45, 2.2 and 2.25. A bond to O is broken or made if it passes that by 0.15 Å on both sides. Coordinates are in Å from the O, the vacant site, the H or the middle of two H.", "film's_making": "The film is modelled by 7 cubic, periodic and stoichiometric cells of 174 atoms, with no surface and no hydrogen of their own. A learned potential cooled each from a melt, at 10 K/ps from 1,900 to 700 K, at no pressure. 1 more of this film's cells was dropped for beginning to crystallise. r²SCAN relaxed the cells to zero pressure, though a cube keeps a shear stress of about 1 GPa, and aged them: it put a vacancy (neutral, and +2) or a proton at each O, or a hydride beside each metal atom, relaxed, undid that and relaxed again, and kept any form that was over 0.04 eV lower with no O–O or metal–metal bond. A wider search can still find lower ones. A sputtered or ALD film isn't made so, and its structure may differ.", "known_errors": "At 34 sites r²SCAN's search was repeated with twice the effort and another seed. Of their 50 lowest barriers, 37 stayed within 0.05 eV. The rest moved by a median of 24%, and three several-fold, mostly as the defect began in another form. At the full cutoff and with opposite finite differences, 12 hops' r²SCAN prefactors moved by 0.08 of a decade (root mean square; 20%), but the harmonic approximation itself wasn't tested. Converged again in cells eight times as large, in r²SCAN at the lower cutoff, 61 barriers moved by 0.10 eV (root mean square; 12% of their mean), and most where the defect rearranges the film widely. Nine more had saddles whose filled level lay over r²SCAN's conduction edge or within 0.3 eV of it, and at least four of those ionised. Even with their electrons kept at the defect, the nine fell by 25% on average (17% in HSE06 at those structures), and two by over 75%. At the same structures, 31 r²SCAN barriers differed in VASP by 0.05 eV (root mean square; 6%). Against the RPA at the same structures, 36 barriers of defects with H were on average 12% lower in r²SCAN, and 7 to 8% in HSE06 and DD-PBE0, while HISS's scattered by 12%. For 24 of bare vacancies, the root mean square difference was 5% in HSE06 and DD-PBE0, 10% in r²SCAN and 14% in HISS. ", "lab_check": "We found no measured barrier or rate that is known to be this defect's, so these values are unchecked. Models of films' anneals and transistors' drift that were built on like calculations have missed their tests against measurements.", "cell": {"atoms": "In48 Ga12 Zn12 O102", "side_Å": 13.05, "film's_density_g/cm³": 6.37}, "site": "cell 4, site 98 (In3Zn), an O that was chosen at random, apart from its cell's others", "charges": [{"charge": "+2", "start": {"vacant_O_site_in_the_perfect_film": {"its_metals_(and_how_many_O_each_has)": "Zn at 2.02 Å (4 O), In at 2.09 Å (5 O), In at 2.15 Å (6 O), In at 2.25 Å (6 O)", "Bader_charge_e": -1.29, "electron's_potential_energy_over_the_mean_at_O_eV": -0.07}}, "search": "13 relaxations at neighbouring places, 17 NEBs and 16 saddles", "hops": [{"hop": "the vacancy moves", "saddles_on_the_way": 1, "film's_change": {"furthest_move": "O by 2.31 Å", "move_over_0.5_Å": "2 O", "bonds_broken": "3 In–O and 1 Zn–O", "bonds_made": "1 In–O and 1 Zn–O"}, "saddle": {"its_unstable_mode_moves_most": "O", "moving_O's_metals": "Zn at 1.91 Å (4 O), In at 2.01 Å (5 O), Zn at 2.24 Å (4 O)", "atoms_within_3.5_Å_of_the_moving_O_xyz": "O 0.00 0.00 0.00; Zn -0.47 -1.48 -1.11; In -0.42 1.95 -0.20; Zn -0.45 -1.12 1.89; Zn 2.44 -0.17 0.61; O -0.48 -2.56 0.61; O 1.39 -0.43 2.26; O 1.03 2.29 1.34; O -2.47 -1.48 -1.14; O 2.47 -2.23 0.32; O -1.53 2.28 -1.91; O 0.83 -2.12 -2.48; Ga 1.03 1.30 2.93; O 3.19 1.15 -0.65; O -0.84 1.32 3.10", "imaginary_wavenumber_cm⁻¹": 119}, "end": {"metals_about_the_emptied_site": "In2Zn2"}, "end_over_the_start_eV": {"r²SCAN": 0.09, "HSE06": 0.12, "DD-PBE0": 0.12, "HISS": 0.2, "HSE06, relaxed": 0.05}, "barrier_eV": {"r²SCAN": 0.75, "HSE06": 0.74, "DD-PBE0": 0.74, "HISS": 0.81, "HSE06, relaxed": 0.75}, "barrier's_range_across_methods": {"eV": 0.07, "percent_of_their_mean": 10}, "repeats": [{"method": "Exact exchange with RPA correlation in our DFT code, on r²SCAN's orbitals, with a screening cutoff of 200 eV and at the same k-point and structures. The program warns of so coarse a mesh, but in one InGaZnO₄ cell a 2×2×2 one moved a level and two barriers by under 0.01 eV (about 1% of a barrier).", "barrier_eV": 0.75}], "zero-point_change_eV": -0.02, "rates": {"100 °C": {"prefactor_THz": 23.0, "log10_of_the_rate_per_second": {"r²SCAN": 3.2, "HSE06": 3.4, "DD-PBE0": 3.3, "HISS": 2.4, "HSE06, relaxed": 3.3}, "range_in_decades": 1.0}, "250 °C": {"prefactor_THz": 22.0, "log10_of_the_rate_per_second": {"r²SCAN": 6.1, "HSE06": 6.2, "DD-PBE0": 6.2, "HISS": 5.5, "HSE06, relaxed": 6.1}, "range_in_decades": 0.7}, "400 °C": {"prefactor_THz": 22.0, "log10_of_the_rate_per_second": {"r²SCAN": 7.7, "HSE06": 7.8, "DD-PBE0": 7.8, "HISS": 7.3, "HSE06, relaxed": 7.7}, "range_in_decades": 0.5}}}, {"hop": "the vacancy moves", "saddles_on_the_way": 2, "film's_change": {"furthest_move": "O by 3.09 Å", "move_over_0.5_Å": "3 O and 2 Zn", "bonds_broken": "4 In–O and 3 Zn–O", "bonds_made": "3 In–O and 2 Zn–O"}, "saddle": {"its_unstable_mode_moves_most": "O", "moving_O's_metals": "Zn at 1.86 Å (4 O), Zn at 2.06 Å (4 O), In at 2.19 Å (5 O)", "atoms_within_3.5_Å_of_the_moving_O_xyz": "O 0.00 0.00 0.00; Zn 0.77 0.24 1.68; Zn 0.90 0.17 -1.85; In -1.96 0.86 -0.50; O -1.02 0.36 -2.35; In -0.17 -2.85 -0.61; O 2.25 1.51 -1.30; O -1.29 -2.55 1.04; O -2.37 0.07 2.09; O 2.73 0.82 1.71; O 0.27 -0.07 3.47; In 1.18 3.21 -0.69", "imaginary_wavenumber_cm⁻¹": 71}, "end": {"metals_about_the_emptied_site": "In2Zn2"}, "end_over_the_start_eV": {"r²SCAN": -1.02, "HSE06": -0.91, "DD-PBE0": -0.91, "HISS": -0.79, "HSE06, relaxed": -0.9}, "barrier_eV": {"r²SCAN": 0.78, "HSE06": 0.91, "DD-PBE0": 0.93, "HISS": 1.17, "HSE06, relaxed": 0.92}, "barrier's_range_across_methods": {"eV": 0.39, "percent_of_their_mean": 42}, "zero-point_change_eV": -0.06, "rates": {"100 °C": {"prefactor_THz": 85.0, "log10_of_the_rate_per_second": {"r²SCAN": 3.4, "HSE06": 1.6, "DD-PBE0": 1.4, "HISS": -1.9, "HSE06, relaxed": 1.6}, "range_in_decades": 5.3}, "250 °C": {"prefactor_THz": 69.0, "log10_of_the_rate_per_second": {"r²SCAN": 6.4, "HSE06": 5.0, "DD-PBE0": 4.9, "HISS": 2.6, "HSE06, relaxed": 5.0}, "range_in_decades": 3.8}, "400 °C": {"prefactor_THz": 64.0, "log10_of_the_rate_per_second": {"r²SCAN": 8.0, "HSE06": 7.0, "DD-PBE0": 6.8, "HISS": 5.1, "HSE06, relaxed": 6.9}, "range_in_decades": 2.9}}}, {"hop": "the vacancy moves", "saddles_on_the_way": 2, "film's_change": {"furthest_move": "O by 2.90 Å", "move_over_0.5_Å": "8 O and 1 Zn", "bonds_broken": "4 In–O, 3 Ga–O and 3 Zn–O", "bonds_made": "5 In–O and 3 Zn–O"}, "saddle": {"its_unstable_mode_moves_most": "O", "moving_O's_metals": "In at 2.01 Å (5 O), Zn at 2.03 Å (5 O)", "atoms_within_3.5_Å_of_the_moving_O_xyz": "O 0.00 0.00 0.00; In -1.73 0.40 0.95; Zn 1.81 -0.86 -0.35; In -1.26 -1.94 -1.45; In 1.55 2.20 0.62; O 1.74 -1.73 1.47; O 0.68 -2.60 -1.19; O -2.26 1.71 -0.85; O 2.93 0.78 -0.02; O 0.62 2.94 -1.01; Zn 1.57 -0.75 3.03", "imaginary_wavenumber_cm⁻¹": 209}, "end": {"metals_about_the_emptied_site": "In2Ga2"}, "end_over_the_start_eV": {"r²SCAN": -1.27, "HSE06": -1.15, "DD-PBE0": -1.16, "HISS": -1.12, "HSE06, relaxed": -1.18}, "barrier_eV": {"r²SCAN": 0.87, "HSE06": 0.98, "DD-PBE0": 0.99, "HISS": 1.13, "HSE06, relaxed": 0.98}, "barrier's_range_across_methods": {"eV": 0.26, "percent_of_their_mean": 26}, "zero-point_change_eV": -0.04, "rates": {"100 °C": {"prefactor_THz": 39.0, "log10_of_the_rate_per_second": {"r²SCAN": 1.8, "HSE06": 0.3, "DD-PBE0": 0.2, "HISS": -1.7, "HSE06, relaxed": 0.4}, "range_in_decades": 3.5}, "250 °C": {"prefactor_THz": 35.0, "log10_of_the_rate_per_second": {"r²SCAN": 5.2, "HSE06": 4.1, "DD-PBE0": 4.0, "HISS": 2.6, "HSE06, relaxed": 4.1}, "range_in_decades": 2.5}, "400 °C": {"prefactor_THz": 34.0, "log10_of_the_rate_per_second": {"r²SCAN": 7.0, "HSE06": 6.2, "DD-PBE0": 6.1, "HISS": 5.1, "HSE06, relaxed": 6.2}, "range_in_decades": 1.9}}}]}, {"charge": "0", "start": {"vacant_O_site_in_the_perfect_film": {"its_metals_(and_how_many_O_each_has)": "Zn at 2.02 Å (4 O), In at 2.09 Å (5 O), In at 2.15 Å (6 O), In at 2.25 Å (6 O)", "Bader_charge_e": -1.29, "electron's_potential_energy_over_the_mean_at_O_eV": -0.07}, "trapped_electrons": {"of_the_highest_filled_level": "In with 4 O has 22% (and gains 0.74 e), In with 5 O has 9% (and gains 0.28 e)", "closest_of_those_metals": "In–In at 3.16 Å, against 3.66 in the perfect film"}}, "search": "14 relaxations at neighbouring places, 14 NEBs and 14 saddles", "ionising": "It can give electrons to the conduction band. In r²SCAN the lowest such way found has its top 0.31 eV over the start. That is only an upper bound, and has no rate, since the band lies well over its true edge at this k-point.", "hops": "None with a converged saddle and its electrons trapped all the way was found within about 3.5 eV, which doesn't show that there is none."}], "note_on_the_runs": "A run of rough relaxations has up to four, with the time of all and the steps of the longest.", "run_times": ["rough r²SCAN relaxations of a search, in our DFT code, 8 runs (173 atoms): 130 to 452 s each on 8 vCPUs (AMD EPYC).", "rough r²SCAN bands, with their saddles and descents, in our DFT code, 31 runs (173 atoms): 198 to 1,446 s each on 8 vCPUs (AMD EPYC, Intel Xeon).", "r²SCAN saddle search and single point, in our DFT code, 4 runs (173 atoms): 244 to 615 s each on 8 vCPUs (AMD EPYC).", "single points in HSE06, DD-PBE0, HISS, with the search for lower states, in our DFT code, 6 runs (173 atoms): 38 to 52 s each on one H200.", "HSE06 saddle search and single point, in our DFT code, 3 runs (173 atoms): 34 to 41 s each on one H200.", "r²SCAN relaxation and single point, in our DFT code, 3 runs (173 atoms): 187 to 273 s each on 8 vCPUs (AMD EPYC).", "HSE06 relaxation and single point, in our DFT code, 3 runs (173 atoms): 23 to 32 s each on one H200.", "the whole cell's rough r²SCAN force constants, by finite differences, in our DFT code, 4 runs (173 atoms): 194 to 231 s each on one H200.", "single point with r²SCAN, then the RPA, in our DFT code, 2 runs (173 atoms): 96 s each on one H200."]}